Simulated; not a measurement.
{"series": "Adsorption of water and the alcohols, ROH, on bare hexagonal La₂O₃(0001)", "what_changes": "the group R", "about": "These values are gathered from the members' own records, and the series may have further members that aren't given here. A pair of members is compared in the methods that have both. The methods disagree on it if two put it in opposite orders, each by more than any stated margin, and it's otherwise too close to tell if one is within that margin. Signs are counted likewise. A percentage is null where the mean size is within the margin. Agreement between methods doesn't show that they're right.", "quantities": [{"quantity": "adsorption energy, in eV", "methods_and_checks": ["Plane-wave PAW DFT, with one adsorbate in a periodic slab's cell. A learned potential proposed the poses, r²SCAN+rVV10 relaxed the best, and the other functionals took its lowest structure, which they relaxed again on metals and left as it was elsewhere, so another form may be lower in them. Each value is for the lowest structure found in which the adsorbate stays whole, counted from the clean slab and the free adsorbate, and is negative for binding. A member that reacted in every start, or in effect in its lowest structure, is missing. Reactions weren't searched for and no barrier was calculated, so a member with no remark on a lower product may be only metastable too. Members can also differ in their cell, as each one's coverage shows, and unlike surfaces in their slab's thickness and in how fully they're ended."], "members": [{"member": "H2O", "note": "0.8 per nm²; O bonded to the surface's La at 2.66 Å, hydrogen-bonded", "r²SCAN+rVV10": -0.7, "rev-vdW-DF2": -0.61, "RPBE-D3": -0.5, "HSE06-D3": -0.7, "ωB97M-V": -0.66}, {"member": "MeOH", "note": "0.8 per nm²; O bonded to the surface's La at 2.64 Å, hydrogen-bonded; the search also met a lower product of a reaction, at -0.95 eV in r²SCAN+rVV10", "r²SCAN+rVV10": -0.8, "rev-vdW-DF2": -0.71, "RPBE-D3": -0.62, "HSE06-D3": -0.84, "ωB97M-V": -0.77}, {"member": "iPrOH", "note": "0.8 per nm²; O bonded to the surface's La at 2.66 Å, hydrogen-bonded", "r²SCAN+rVV10": -0.89, "rev-vdW-DF2": -0.79, "RPBE-D3": -0.73, "HSE06-D3": -0.99, "ωB97M-V": -0.88}], "agreement": {"margin": 0.05, "all methods": {"on_each_member's_sign": {"agree": 3, "disagree": 0}, "on_each_pair's_order": {"agree": 3, "disagree": 0}}, "rev-vdW-DF2 against r²SCAN+rVV10": {"on_each_member's_sign": {"agree": 3, "disagree": 0}, "on_each_pair's_order": {"agree": 3, "disagree": 0}, "mean_difference": 0.0933, "mean_absolute_difference_as_percent_of_the_mean_size": 11.7, "mean_absolute_difference_in_changes_between_members_as_percent_of_their_mean_size": 5.3}, "RPBE-D3 against r²SCAN+rVV10": {"on_each_member's_sign": {"agree": 3, "disagree": 0}, "on_each_pair's_order": {"agree": 3, "disagree": 0}, "mean_difference": 0.18, "mean_absolute_difference_as_percent_of_the_mean_size": 22.6, "mean_absolute_difference_in_changes_between_members_as_percent_of_their_mean_size": 21.1}, "HSE06-D3 against r²SCAN+rVV10": {"on_each_member's_sign": {"agree": 3, "disagree": 0}, "on_each_pair's_order": {"agree": 3, "disagree": 0}, "mean_difference": -0.0467, "mean_absolute_difference_as_percent_of_the_mean_size": 5.9, "mean_absolute_difference_in_changes_between_members_as_percent_of_their_mean_size": 52.6}, "ωB97M-V against r²SCAN+rVV10": {"on_each_member's_sign": {"agree": 3, "disagree": 0}, "on_each_pair's_order": {"agree": 3, "disagree": 0}, "mean_difference": 0.0267, "mean_absolute_difference_as_percent_of_the_mean_size": 3.3, "mean_absolute_difference_in_changes_between_members_as_percent_of_their_mean_size": 15.8}}}]}